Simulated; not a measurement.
{"formula": "Cu8Zn2Ga", "space_group": "C2/m", "property": "Bader charges", "method": {"name": "r²SCAN, with Bader's analysis of the density", "program": "our DFT code", "known_error": "In our tests on over 100 crystals, our DFT code's and VASP's mean charges of an element differed by 0.01 e in the median, and by about 0.3 e at most, in perchlorates, where our DFT code's match a calculation with all the electrons."}, "notes": ["A Bader charge is not an oxidation state: in a salt it's usually smaller, and in an alloy it also counts how the atoms share the space.", "Our own script averages the atoms' charges, and gives any maximum of the density on a bond between two like atoms of a non-metal or metalloid to those atoms.", "Electrons between the atoms, as in an electride, count as an atom's unless the density has a maximum there."], "structure": {"cell": {"a": 13.018, "b": 3.673, "c": 5.777, "beta": 106.21}, "sites": [["Cu", "4i", 0.0903, 0, 0.452], ["Cu", "4i", 0.181, 0, 0.9119], ["Cu", "4i", 0.3624, 0, 0.8174], ["Cu", "4i", 0.4556, 0, 0.2764], ["Zn", "4i", 0.2764, 0, 0.3583], ["Ga", "2a", 0, 0, 0]], "relaxed_in": "r²SCAN", "starting_structure": "a guess, made by putting other elements into a known structure and scaling its cell"}, "values": {"mean_charges_e": {"Cu": -0.08, "Zn": 0.2, "Ga": 0.25}, "mean_basin_volumes_Å3": {"Cu": 12.0, "Zn": 11.9, "Ga": 12.7}}, "ground_state": {"method": "r²SCAN", "program": "our DFT code", "energy_above_hull_meV_per_atom": 8, "magnetic_order": "none"}, "run_times": {"this_property": ["Our DFT code, r²SCAN single point with Bader charges (11 atoms, 768 k-points): 29 s on 16 vCPUs (AMD EPYC)."]}}